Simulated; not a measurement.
{"material": "P-4m2 HgCdTe₂(100) [zincblende (110)] on P-3m1 SrMg₂N₂(0001)", "family": "junctions of semiconductors and insulators", "design": {"substrate": "SrMg2N2", "film": "HgCdTe2", "fit": 1}, "method": "One abrupt interface between two stoichiometric slabs in vacuum, at 0 K, with the film strained to the substrate. Indices are on the axes of each space group's standard setting. Each crystal was relaxed beforehand in r²SCAN+rVV10 in VASP. The learned potential PET-MAD ranked its faces and endings, and with D3 chose the arrangement, and but for magnetic metals and some other magnets set the film's thinning and inner displacements and each slab's far face, which DFT holds as they are. r²SCAN+rVV10 in our DFT code (PAW, 480 eV, dipole correction) relaxed up to 6 Å on each side of the interface, and the same atoms of each slab alone, for up to three pairs of endings. The values are those of the pair with the highest work of separation less the cost of its two cuts, which is the potential's less what the bare slabs gain in DFT. Band edges are those of the unstrained bulk crystals in HSE06, plus any spin–orbit shift from r²SCAN in VASP, lined up by the atoms' potentials in each slab's middle, and followed to the interface along any field there.", "check_against_measurements": {"summary": "The valence offsets were compared with published measurements on 103 pairs, whatever face was measured, and the conduction offsets on 40, many of them derived from measured gaps. They were 0.91 and 0.93 eV off (root mean square). Half of the valence offsets were within 0.38 eV, but 19 missed by over 1 eV, and the worst by 3.9 eV. Sorted afterwards, those with a face that is said to be made neutral by a partly filled plane, or with a warning of a field, did no better than predicting no change, and those with a gap of over 6 eV were about 1.2 eV off. The work and the dipole are unchecked. About a fifth of the library was added after this comparison: most of its magnets, ordered alloys and semimetals, every crystal of over 24 atoms, and those with Pr, Nd or a noble gas.", "properties": {"valence offset": {"bar": "missed, with a mean error in a change of 0.92 eV, against a bar of 0.35 and 1.76 for predicting no change", "least_change_taken_as_resolved": "0.95 eV"}, "conduction offset": {"bar": "missed, with a mean error in a change of 0.70 eV, against a bar of 0.35 and 1.42 for predicting no change", "least_change_taken_as_resolved": "0.95 eV"}}}, "warnings": ["Spin–orbit coupling may close or invert HgCdTe₂'s gap, which these edges don't allow for, so they may be out by a few tenths of an eV.", "Under this face, HgCdTe₂'s ordered cell has planes with unlike shares of Hg and Cd, where a random alloy's are alike. So its bare levels and the values belong to this ordering and ending, and needn't be the alloy's.", "HgCdTe₂ is a small ordered cell, which stands for a crystal whose mixed atoms are usually disordered. Its gap and band edges may differ from a random one's by a few tenths of an eV.", "Nothing tests how far the two crystals would react in time, or whether this interface could be grown. Other faces, endings or oxygen contents can give very different values."], "caution": "Some of these results are doubtful; see the notes after them.", "substrate": {"formula": "SrMg2N2", "space_group": "P-3m1", "lattice_lengths_A": [3.603, 3.603, 6.334], "face": "(0001)", "cells_in_the_ending": 1, "outer_planes_before_relaxing": "Mg, N at 0.6 Å, Sr at 2.3 Å", "on_the_relaxed_bare_face": "each element's outermost atom lies at a depth of 0.0 Å for Mg, 0.6 Å for N and 2.3 Å for Sr", "hse06_gap_eV": 2.95, "r2scan_rvv10_gap_without_spin_orbit_coupling_eV": 2.42, "spin_orbit_coupling_included": true, "bare_ionisation_energy_eV": 3.93, "bare_electron_affinity_eV": 0.99}, "film": {"formula": "HgCdTe2", "space_group": "P-4m2", "lattice_lengths_A": [4.609, 4.609, 6.555], "face": "(100)", "cells_in_the_ending": 1, "outer_planes_before_relaxing": "HgTe, CdTe at 2.3 Å", "on_the_relaxed_bare_face": "each element's outermost atom lies at a depth of 0.0 Å for Te, 0.8 Å for Hg and 2.5 Å for Cd", "note": "The lattice lengths are the unstrained crystal's, and the bare levels the strained film's.", "hse06_gap_eV": 0.43, "r2scan_rvv10_gap_without_spin_orbit_coupling_eV": 0.29, "spin_orbit_coupling_included": true, "bare_ionisation_energy_eV": 5.2, "bare_electron_affinity_eV": 4.76}, "fit": "3 cells of HgCdTe₂(100) on 8 of SrMg₂N₂(0001), with [001] along [1-100], in 89.9 Å² and 180 atoms; the film is strained by +4.2% and −4.8% in the plane and +1.1% along its normal", "values": {"valence_offset_eV": -0.13, "conduction_offset_eV": -2.64, "work_of_separation_J_per_m2": 0.6, "shortest_distance_across_A": 2.15, "interface_dipole_eV": 1.14, "alignment": "between types I and II, as the two valence edges are nearly level"}, "standard_errors": {"valence_offset_eV": 0.2, "conduction_offset_eV": 0.2, "interface_dipole_eV": 0.2}, "definitions": {"valence_offset_eV": "The film's valence edge less the substrate's.", "conduction_offset_eV": "The film's conduction edge less the substrate's.", "work_of_separation_J_per_m2": "The energy to part the interface into two relaxed slabs, with the film still strained.", "shortest_distance_across_A": "The shortest distance between an atom of the substrate and one of the film.", "interface_dipole_eV": "How far joining raises the film's levels against the substrate's, from where a common vacuum level puts them.", "standard_errors": "Rough allowances for tied endings, a field in a slab, charge in r²SCAN's bands or a semimetal's gap on the k-mesh. They aren't statistical, and leave out the method's own error."}, "search": ["the learned potential PET-MAD, with D3's dispersion, relaxed 32 placings of 2 pairs of endings, and has a work of separation of 0.75 J/m² for this one", "SrMg₂N₂ ends, before relaxing and in one cell of its face, in Mg, N at 0.6 Å, Sr at 2.3 Å", "HgCdTe₂ ends, before relaxing and in one cell of its face, in HgTe, CdTe at 2.3 Å", "HgCdTe₂'s indices are on its ordered cell's axes, and its (100) is the (110) face of its parent zincblende"], "other_endings": ["in the same DFT with HgCdTe₂ ending in CdTe, HgTe at 2.3 Å, which ranks 0.04 J/m² behind: valence offset +0.03 eV, conduction offset −2.48 eV, dipole +1.21 eV and work of separation 0.56 J/m², with a bare ionisation energy of 5.12 eV for HgCdTe₂ and Cd–N nearest across (its joined cell's furthest atom, of Cd, moved 0.89 Å; less sure, for charge in r²SCAN's own bands)"], "bonding": "shortest distance across 2.15 Å (Hg–N, the film's atom first); contacts within 1.17 times their covalent radii and 0.7 Å of both atoms' shortest: Hg–N 2.2 per nm² at 2.15 Å, Te–Mg 7.8 per nm² at 2.89–3.05 Å", "structure": {"cell_A": [[0.0, 6.24, 0.0], [-14.411, 0.0, 0.0], [0.0, 0.0, 56.0]], "symbols": "Mg N Sr N Mg Mg N Sr N Mg Mg N Sr N Mg Mg N Sr N Mg Mg N Sr N Mg Mg N Sr N Mg Mg N Sr N Mg Mg N Sr N Mg Mg N Sr N Mg Mg N Sr N Mg Mg N Sr N Mg Mg N Sr N Mg Mg N Sr N Mg Mg N Sr N Mg Mg N Sr N Mg Mg N Sr N Mg Mg N Sr N Mg Mg N Sr N Mg Mg N Sr N Mg Mg N Sr N Mg Mg N Sr N Mg Mg N Sr N Mg Mg N Sr N Mg Mg N Sr N Mg Cd Te Hg Te Cd Te Hg Te Cd Te Hg Te Cd Te Hg Te Cd Te Hg Te Cd Te Hg Te Cd Te Hg Te Cd Te Hg Te Cd Te Hg Te Cd Te Hg Te Cd Te Hg Te Cd Te Hg Te Cd Te Hg Te Cd Te Hg Te Cd Te Hg Te", "substrate_atoms": 120, "positions_from_the_learned_potential_A": [[-9.01, 1.04, 7.45], [-10.81, 2.08, 8.04], [-10.8, 0.01, 9.81], [-9.0, 1.04, 11.6], [-10.81, 2.08, 12.15], [-9.01, 1.04, 13.8], [-10.81, 2.08, 14.36], [-10.81, -0.0, 16.14], [-9.01, 1.04, 17.92], [-10.81, 2.08, 18.48], [-9.01, 1.04, 20.15], [-10.81, 2.09, 20.65], [-10.81, 0.01, 22.53], [-9.02, 1.04, 24.2], [-10.8, 2.13, 24.84], [-10.81, 4.16, 7.45], [-12.61, 5.2, 8.04], [-12.6, 3.13, 9.81], [-10.81, 4.16, 11.6], [-12.61, 5.2, 12.15], [-10.81, 4.16, 13.8], [-12.61, 5.2, 14.36], [-12.61, 3.12, 16.14], [-10.81, 4.16, 17.92], [-12.61, 5.2, 18.48], [-10.81, 4.18, 20.14], [-12.62, 5.21, 20.67], [-12.58, 3.14, 22.46], [-10.81, 4.18, 24.11], [-12.58, 5.17, 24.92], [-5.4, 1.04, 7.45], [-7.21, 2.08, 8.04], [-7.2, 0.01, 9.81], [-5.4, 1.04, 11.6], [-7.21, 2.08, 12.15], [-5.4, 1.04, 13.8], [-7.21, 2.08, 14.36], [-7.21, -0.0, 16.14], [-5.4, 1.04, 17.92], [-7.21, 2.08, 18.48], [-5.42, 1.03, 20.14], [-7.19, 2.08, 20.67], [-7.25, 6.24, 22.57], [-5.42, 1.03, 24.73], [-7.44, 2.23, 24.95], [-7.21, 4.16, 7.45], [-9.01, 5.2, 8.04], [-9.0, 3.13, 9.81], [-7.2, 4.16, 11.6], [-9.01, 5.2, 12.15], [-7.21, 4.16, 13.8], [-9.01, 5.2, 14.36], [-9.01, 3.12, 16.14], [-7.21, 4.16, 17.92], [-9.01, 5.2, 18.48], [-7.21, 4.17, 20.15], [-8.99, 5.21, 20.67], [-9.03, 3.14, 22.46], [-7.16, 4.16, 24.06], [-9.04, 5.17, 24.92], [-1.8, 1.04, 7.45], [-3.6, 2.08, 8.04], [-3.59, 0.01, 9.81], [-1.8, 1.04, 11.6], [-3.6, 2.08, 12.15], [-1.8, 1.04, 13.8], [-3.6, 2.08, 14.36], [-3.6, -0.0, 16.14], [-1.8, 1.04, 17.92], [-3.6, 2.08, 18.48], [-1.79, 1.03, 20.14], [-3.6, 2.04, 20.69], [-3.6, 6.18, 22.45], [-1.78, 1.02, 24.73], [-3.6, 2.24, 24.96], [-3.6, 4.16, 7.45], [-5.4, 5.2, 8.04], [-5.39, 3.13, 9.81], [-3.6, 4.16, 11.6], [-5.4, 5.2, 12.15], [-3.6, 4.16, 13.8], [-5.4, 5.2, 14.36], [-5.4, 3.12, 16.14], [-3.6, 4.16, 17.92], [-5.4, 5.2, 18.48], [-3.6, 4.14, 20.15], [-5.39, 5.2, 20.71], [-5.44, 3.12, 22.43], [-3.6, 4.11, 23.91], [-5.36, 4.96, 24.93], [-12.61, 1.04, 7.45], [-0.0, 2.08, 8.04], [-14.4, 0.01, 9.81], [-12.61, 1.04, 11.6], [-0.0, 2.08, 12.15], [-12.61, 1.04, 13.8], [-0.0, 2.08, 14.36], [0.0, 0.0, 16.14], [-12.61, 1.04, 17.92], [-0.0, 2.08, 18.48], [-12.61, 1.04, 20.15], [-0.01, 2.08, 20.67], [-14.36, 6.24, 22.57], [-12.59, 1.04, 24.2], [-14.18, 2.22, 24.94], [-0.0, 4.16, 7.45], [-1.8, 5.2, 8.04], [-1.79, 3.13, 9.81], [-14.41, 4.16, 11.6], [-1.8, 5.2, 12.15], [-0.0, 4.16, 13.8], [-1.8, 5.2, 14.36], [-1.8, 3.12, 16.14], [-0.0, 4.16, 17.92], [-1.8, 5.2, 18.48], [-14.4, 4.17, 20.15], [-1.82, 5.2, 20.71], [-1.76, 3.12, 22.43], [-0.04, 4.16, 24.06], [-1.85, 4.95, 24.93], [-8.41, 5.76, 47.77], [-6.01, 0.76, 48.55], [-6.02, 2.08, 46.08], [-8.42, 3.67, 45.94], [-8.42, 5.31, 43.65], [-6.02, 0.58, 43.65], [-6.02, 2.19, 41.32], [-8.42, 3.72, 41.32], [-8.42, 5.31, 38.99], [-6.02, 0.58, 38.99], [-6.02, 2.19, 36.66], [-8.42, 3.72, 36.66], [-8.42, 5.31, 34.33], [-6.02, 0.58, 34.33], [-6.02, 2.19, 32.0], [-8.42, 3.72, 32.0], [-8.33, 5.27, 29.66], [-5.96, 0.62, 29.51], [-5.6, 0.99, 26.87], [-8.38, 3.67, 27.34], [-13.22, 5.76, 47.77], [-10.81, 0.76, 48.55], [-10.82, 2.08, 46.08], [-13.23, 3.67, 45.94], [-13.23, 5.31, 43.65], [-10.82, 0.58, 43.65], [-10.83, 2.19, 41.32], [-13.23, 3.72, 41.32], [-13.23, 5.31, 38.99], [-10.82, 0.58, 38.99], [-10.83, 2.19, 36.66], [-13.23, 3.72, 36.66], [-13.23, 5.31, 34.33], [-10.82, 0.58, 34.33], [-10.83, 2.19, 32.0], [-13.23, 3.72, 32.0], [-13.31, 5.27, 29.67], [-10.82, 0.44, 29.74], [-10.83, 2.62, 28.01], [-13.27, 3.69, 27.33], [-3.61, 5.76, 47.77], [-1.21, 0.76, 48.55], [-1.22, 2.08, 46.08], [-3.62, 3.67, 45.94], [-3.62, 5.31, 43.65], [-1.22, 0.58, 43.65], [-1.22, 2.19, 41.32], [-3.62, 3.72, 41.32], [-3.62, 5.31, 38.99], [-1.22, 0.58, 38.99], [-1.22, 2.19, 36.66], [-3.62, 3.72, 36.66], [-3.62, 5.31, 34.33], [-1.22, 0.58, 34.33], [-1.22, 2.19, 32.0], [-3.62, 3.72, 32.0], [-3.61, 5.2, 29.69], [-1.27, 0.62, 29.52], [-1.61, 0.99, 26.87], [-3.61, 4.03, 27.17]], "relaxed_positions_A": [[-9.01, 1.04, 7.45], [-10.81, 2.08, 8.04], [-10.8, 0.01, 9.81], [-9.0, 1.04, 11.6], [-10.81, 2.08, 12.15], [-9.01, 1.04, 13.8], [-10.81, 2.08, 14.36], [-10.81, 0.0, 16.14], [-9.01, 1.04, 17.92], [-10.81, 2.08, 18.48], [-9.01, 1.04, 20.14], [-10.81, 2.09, 20.67], [-10.81, -0.0, 22.53], [-9.02, 1.04, 24.2], [-10.81, 2.11, 24.83], [-10.81, 4.16, 7.45], [-12.61, 5.2, 8.04], [-12.6, 3.13, 9.81], [-10.81, 4.16, 11.6], [-12.61, 5.2, 12.15], [-10.81, 4.16, 13.8], [-12.61, 5.2, 14.36], [-12.61, 3.12, 16.14], [-10.81, 4.16, 17.92], [-12.61, 5.2, 18.48], [-10.81, 4.17, 20.14], [-12.62, 5.21, 20.7], [-12.58, 3.14, 22.46], [-10.81, 4.16, 24.13], [-12.58, 5.17, 24.92], [-5.4, 1.04, 7.45], [-7.21, 2.08, 8.04], [-7.2, 0.01, 9.81], [-5.4, 1.04, 11.6], [-7.21, 2.08, 12.15], [-5.4, 1.04, 13.8], [-7.21, 2.08, 14.36], [-7.21, 0.0, 16.14], [-5.4, 1.04, 17.92], [-7.21, 2.08, 18.48], [-5.42, 1.03, 20.14], [-7.19, 2.08, 20.69], [-7.28, 6.23, 22.54], [-5.43, 1.04, 24.77], [-7.42, 2.21, 24.93], [-7.21, 4.16, 7.45], [-9.01, 5.2, 8.04], [-9.0, 3.13, 9.81], [-7.2, 4.16, 11.6], [-9.01, 5.2, 12.15], [-7.21, 4.16, 13.8], [-9.01, 5.2, 14.36], [-9.01, 3.12, 16.14], [-7.21, 4.16, 17.92], [-9.01, 5.2, 18.48], [-7.22, 4.17, 20.15], [-8.99, 5.21, 20.7], [-9.03, 3.14, 22.46], [-7.17, 4.16, 24.08], [-9.03, 5.17, 24.92], [-1.8, 1.04, 7.45], [-3.6, 2.08, 8.04], [-3.59, 0.01, 9.81], [-1.8, 1.04, 11.6], [-3.6, 2.08, 12.15], [-1.8, 1.04, 13.8], [-3.6, 2.08, 14.36], [-3.6, 0.0, 16.14], [-1.8, 1.04, 17.92], [-3.6, 2.08, 18.48], [-1.79, 1.03, 20.14], [-3.6, 2.05, 20.7], [-3.6, 6.18, 22.44], [-1.78, 1.04, 24.77], [-3.6, 2.25, 24.95], [-3.6, 4.16, 7.45], [-5.4, 5.2, 8.04], [-5.39, 3.13, 9.81], [-3.6, 4.16, 11.6], [-5.4, 5.2, 12.15], [-3.6, 4.16, 13.8], [-5.4, 5.2, 14.36], [-5.4, 3.12, 16.14], [-3.6, 4.16, 17.92], [-5.4, 5.2, 18.48], [-3.6, 4.14, 20.15], [-5.39, 5.2, 20.73], [-5.44, 3.14, 22.43], [-3.6, 4.12, 23.93], [-5.37, 4.97, 24.93], [-12.61, 1.04, 7.45], [-0.0, 2.08, 8.04], [-14.4, 0.01, 9.81], [-12.61, 1.04, 11.6], [0.0, 2.08, 12.15], [-12.61, 1.04, 13.8], [0.0, 2.08, 14.36], [0.0, 0.0, 16.14], [-12.61, 1.04, 17.92], [0.0, 2.08, 18.48], [-12.6, 1.04, 20.14], [-0.01, 2.08, 20.69], [-14.34, 6.23, 22.54], [-12.59, 1.04, 24.21], [-14.2, 2.21, 24.93], [-0.0, 4.16, 7.45], [-1.8, 5.2, 8.04], [-1.79, 3.13, 9.81], [-14.41, 4.16, 11.6], [-1.8, 5.2, 12.15], [0.0, 4.16, 13.8], [-1.8, 5.2, 14.36], [-1.8, 3.12, 16.14], [0.0, 4.16, 17.92], [-1.8, 5.2, 18.48], [-14.4, 4.17, 20.15], [-1.82, 5.2, 20.73], [-1.77, 3.14, 22.43], [-0.04, 4.16, 24.08], [-1.83, 4.97, 24.93], [-8.41, 5.76, 47.78], [-6.0, 0.76, 48.56], [-6.01, 2.09, 46.09], [-8.42, 3.67, 45.95], [-8.41, 5.31, 43.66], [-6.01, 0.59, 43.66], [-6.01, 2.19, 41.33], [-8.41, 3.72, 41.33], [-8.41, 5.31, 39.0], [-6.01, 0.59, 39.0], [-6.01, 2.19, 36.67], [-8.41, 3.72, 36.67], [-8.41, 5.31, 34.34], [-6.01, 0.59, 34.34], [-6.01, 2.19, 32.01], [-8.41, 3.72, 32.01], [-8.33, 5.3, 29.66], [-5.95, 0.61, 29.58], [-5.57, 1.03, 26.91], [-8.33, 3.68, 27.39], [-13.21, 5.76, 47.78], [-10.81, 0.76, 48.56], [-10.82, 2.09, 46.09], [-13.22, 3.67, 45.95], [-13.22, 5.31, 43.66], [-10.82, 0.59, 43.66], [-10.82, 2.19, 41.33], [-13.22, 3.72, 41.33], [-13.22, 5.31, 39.0], [-10.82, 0.59, 39.0], [-10.82, 2.19, 36.67], [-13.22, 3.72, 36.67], [-13.22, 5.31, 34.34], [-10.82, 0.59, 34.34], [-10.82, 2.19, 32.01], [-13.22, 3.72, 32.01], [-13.3, 5.3, 29.66], [-10.82, 0.48, 29.76], [-10.82, 2.77, 28.08], [-13.3, 3.68, 27.39], [-3.6, 5.76, 47.78], [-1.2, 0.76, 48.56], [-1.21, 2.09, 46.09], [-3.61, 3.67, 45.95], [-3.61, 5.31, 43.66], [-1.21, 0.59, 43.66], [-1.21, 2.19, 41.33], [-3.61, 3.72, 41.33], [-3.61, 5.31, 39.0], [-1.21, 0.59, 39.0], [-1.21, 2.19, 36.67], [-3.61, 3.72, 36.67], [-3.61, 5.31, 34.34], [-1.21, 0.59, 34.34], [-1.21, 2.19, 32.01], [-3.61, 3.72, 32.01], [-3.61, 5.21, 29.69], [-1.27, 0.61, 29.58], [-1.64, 1.04, 26.91], [-3.61, 4.03, 27.22]], "largest_force_eV_per_A": 0.02}, "notes_on_the_results": {"warnings": ["In r²SCAN's narrower gaps the two crystals' bands overlap, so charge that passes between them may make the offsets too small.", "The joined cell has rearranged, moving an atom of Hg in HgCdTe₂ by 1.3 Å, and another search could end elsewhere."]}, "run_times": ["structure search with the learned potential PET-MAD and D3 (180 atoms): 300 s on 16 vCPUs (AMD EPYC).", "r²SCAN+rVV10 potentials and edges of a bulk crystal in our DFT code, 2 runs (4 to 5 atoms): 4 to 6 s each on 16 vCPUs (AMD EPYC).", "HSE06 band edges of a bulk crystal in our DFT code, 2 runs (4 to 5 atoms): 8 to 9 s each on 16 vCPUs (AMD EPYC, Intel Xeon).", "r²SCAN+rVV10 relaxation of a slab in our DFT code, 5 runs (60 to 180 atoms): 80 to 1,572 s each on 16 vCPUs (Intel Xeon).", "r²SCAN+rVV10 single point of a slab in our DFT code, 5 runs (60 to 180 atoms): 39 to 1,078 s each on 16 vCPUs (AMD EPYC, Intel Xeon)."]}